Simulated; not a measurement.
{"series": "Adsorption of the radicals CH3, NH2, OH and F on Si₀.₅Ge₀.₅(100)-(2×1), with one Cl on each dimer atom", "what_changes": "the element", "about": "These values are gathered from the members' own records, and the series may have further members that aren't given here. A pair of members is compared in the methods that have both. The methods disagree on it if two put it in opposite orders, each by more than any stated margin, and it's otherwise too close to tell if one is within that margin. Signs are counted likewise. A percentage is null where the mean size is within the margin. Agreement between methods doesn't show that they're right.", "quantities": [{"quantity": "adsorption energy, in eV", "methods_and_checks": ["Plane-wave PAW DFT, with one adsorbate in a periodic slab's cell. A learned potential proposed the poses, r²SCAN+rVV10 relaxed the best, and the other functionals took its lowest structure, which they relaxed again on metals and left as it was elsewhere, so another form may be lower in them. Each value is for the lowest structure found in which the adsorbate stays whole, counted from the clean slab and the free adsorbate, and is negative for binding. A member that reacted in every start, or in effect in its lowest structure, is missing. Reactions weren't searched for and no barrier was calculated, so a member with no remark on a lower product may be only metastable too. Members can also differ in their cell, as each one's coverage shows, and unlike surfaces in their slab's thickness and in how fully they're ended."], "members": [{"member": "NH2", "note": "0.8 per nm²; N bonded to the surface's Si at 1.77 Å, with 1 Ge–Si bond of the slab opened, reaching below the outermost atoms; the search also met a lower product of a reaction, at -2.21 eV in r²SCAN+rVV10; that product may have a partly filled band, so its energy may depend more than usual on the coverage; its class is unchecked against measurements; its own record has a doubt", "r²SCAN+rVV10": -2.08, "rev-vdW-DF2": -2.22, "RPBE-D3": -1.87, "HSE06-D3": -2.04, "ωB97M-V": -2.1}, {"member": "OH", "note": "0.8 per nm²; O bonded to the surface's Si at 1.63 Å, hydrogen-bonded, with 1 Ge–Si bond of the slab opened, reaching below the outermost atoms; its class is unchecked against measurements", "r²SCAN+rVV10": -3.08, "rev-vdW-DF2": -3.17, "RPBE-D3": -2.83, "HSE06-D3": -2.95, "ωB97M-V": -3.14}, {"member": "F", "note": "0.8 per nm²; F bonded to the surface's Si at 1.61 Å, with 1 Ge–Si bond of the slab opened, reaching below the outermost atoms; its class is unchecked against measurements", "r²SCAN+rVV10": -4.04, "rev-vdW-DF2": -4.16, "RPBE-D3": -3.79, "HSE06-D3": -3.79, "ωB97M-V": -4.0}], "agreement": {"margin": 0.05, "all methods": {"on_each_member's_sign": {"agree": 3, "disagree": 0}, "on_each_pair's_order": {"agree": 3, "disagree": 0}}, "rev-vdW-DF2 against r²SCAN+rVV10": {"on_each_member's_sign": {"agree": 3, "disagree": 0}, "on_each_pair's_order": {"agree": 3, "disagree": 0}, "mean_difference": -0.117, "mean_absolute_difference_as_percent_of_the_mean_size": 3.8, "mean_absolute_difference_in_changes_between_members_as_percent_of_their_mean_size": 2.6}, "RPBE-D3 against r²SCAN+rVV10": {"on_each_member's_sign": {"agree": 3, "disagree": 0}, "on_each_pair's_order": {"agree": 3, "disagree": 0}, "mean_difference": 0.237, "mean_absolute_difference_as_percent_of_the_mean_size": 7.7, "mean_absolute_difference_in_changes_between_members_as_percent_of_their_mean_size": 2.0}, "HSE06-D3 against r²SCAN+rVV10": {"on_each_member's_sign": {"agree": 3, "disagree": 0}, "on_each_pair's_order": {"agree": 3, "disagree": 0}, "mean_difference": 0.14, "mean_absolute_difference_as_percent_of_the_mean_size": 4.6, "mean_absolute_difference_in_changes_between_members_as_percent_of_their_mean_size": 10.7}, "ωB97M-V against r²SCAN+rVV10": {"on_each_member's_sign": {"agree": 3, "disagree": 0}, "on_each_pair's_order": {"agree": 3, "disagree": 0}, "mean_difference": -0.0133, "mean_absolute_difference_as_percent_of_the_mean_size": 1.3, "mean_absolute_difference_in_changes_between_members_as_percent_of_their_mean_size": 5.1}}}]}